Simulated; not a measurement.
{"formula": "LaY3B24", "space_group": "P4/mmm", "property": "Bader charges", "method": {"name": "r²SCAN, with Bader's analysis of the density", "program": "our DFT code", "known_error": "In our tests on over 100 crystals, our DFT code's and VASP's mean charges of an element differed by 0.01 e in the median, and by about 0.3 e at most, in perchlorates, where our DFT code's match a calculation with all the electrons."}, "notes": ["Sites are numbered by element in the order of the structure's list, and are given only where an element's atoms differ by 0.05 e or more.", "A Bader charge is not an oxidation state: in a salt it's usually smaller, and in an alloy it also counts how the atoms share the space.", "Our own script averages the atoms' charges, and gives any maximum of the density on a bond between two like atoms of a non-metal or metalloid to those atoms.", "Electrons between the atoms, as in an electride, count as an atom's unless the density has a maximum there."], "structure": {"cell": {"a": 4.106, "c": 16.426}, "sites": [["La", "1a", 0, 0, 0], ["Y", "1b", 0, 0, 0.5], ["Y", "2g", 0, 0, 0.2469], ["B", "2h", 0.5, 0.5, 0.0507], ["B", "2h", 0.5, 0.5, 0.2017], ["B", "2h", 0.5, 0.5, 0.3008], ["B", "2h", 0.5, 0.5, 0.4504], ["B", "8t", 0.1991, 0.5, 0.3756], ["B", "8t", 0.1992, 0.5, 0.1269]], "relaxed_in": "r²SCAN", "starting_structure": "a guess, made by putting other elements into another crystal's structure, and relaxing or resizing it with learned potentials"}, "values": {"mean_charges_e": {"La": 1.74, "Y": 1.94, "B": -0.31}, "charges_of_unlike_sites_e": {"B1": -0.29, "B2": -0.35, "B3": -0.3, "B4": -0.33, "B5": -0.31, "B6": -0.32}, "mean_basin_volumes_Å3": {"La": 19.4, "Y": 15.2, "B": 8.8}}, "ground_state": {"method": "r²SCAN", "program": "our DFT code", "energy_above_hull_meV_per_atom": 10, "magnetic_order": "none"}, "run_times": {"this_property": ["Our DFT code, r²SCAN single point with Bader charges (28 atoms, 324 k-points): 15 s on 16 vCPUs (AMD EPYC)."]}}